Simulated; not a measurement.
{"formula": "Ba2BiO4", "space_group": "P1", "property": "Seebeck coefficient against doping and temperature", "of": {"carriers": "electrons"}, "method": {"name": "Boltzmann equation at a constant relaxation time, on r²SCAN's bands with spin–orbit coupling", "program": "The DFT code and BoltzTraP2 26.3.1", "known_error": "In our tests on 18 doped crystals with gaps under 1 eV in r²SCAN, it missed 76 measured coefficients by 24 μV/K in the median, and nine in ten by under 100. Our checks add no k-points between the lines that a note describes, so a value can occasionally be off by several times what they show, above all where many bands cross near an edge, as in a supercell."}, "notes": ["The undoped values hang on the gap, and the coefficient above all on the assumption that electrons and holes have the same relaxation time.", "Each mass is that of one parabolic band with as many electrons and the same conductivity or Seebeck coefficient. Those are of the electrons alone, and count the undoped crystal's own among them.", "While one sign of carrier conducts, the coefficient depends on how the relaxation time changes with energy, and not on its length. The second set of values has scattering in proportion to the density of states, which in doped crystals missed measurements by more, nearly always falling short, and sometimes had the wrong sign.", "The highest power factor is sought among the dopings of 10¹⁷ to 10²¹ per cm³ that give the coefficient the carriers' own sign, and leave the Fermi level within 0.5 eV of the gap.", "Doping only moves the Fermi level in the static crystal's bands, which is crude at 10²¹ per cm³. Phonon drag and polarons are left out, and whether the crystal can be so doped or so heated isn't calculated."], "caution": "Some of these results are doubtful; see the notes after them.", "structure": {"cell": {"a": 6.223, "b": 6.202, "c": 14.113, "alpha": 102.58, "beta": 102.72, "gamma": 90.15}, "sites": [["Ba", "1a", 0, 0, 0], ["Ba", "1a", 0.0765, 0.5949, 0.2049], ["Ba", "1a", 0.2571, 0.7192, 0.4988], ["Ba", "1a", 0.3608, 0.33, 0.7046], ["Ba", "1a", 0.4715, 0.4784, 0.9981], ["Ba", "1a", 0.6008, 0.0655, 0.2035], ["Ba", "1a", 0.7262, 0.2461, 0.4979], ["Ba", "1a", 0.8286, 0.8477, 0.7054], ["Bi", "1a", 0.1631, 0.1576, 0.3516], ["Bi", "1a", 0.413, 0.9102, 0.8515], ["Bi", "1a", 0.6667, 0.6575, 0.3515], ["Bi", "1a", 0.916, 0.408, 0.8518], ["O", "1a", 0.0535, 0.4441, 0.023], ["O", "1a", 0.0491, 0.0437, 0.1922], ["O", "1a", 0.1678, 0.1463, 0.8376], ["O", "1a", 0.1688, 0.6629, 0.84], ["O", "1a", 0.2688, 0.275, 0.5112], ["O", "1a", 0.3658, 0.8406, 0.6916], ["O", "1a", 0.3941, 0.3863, 0.3307], ["O", "1a", 0.4061, 0.9184, 0.3534], ["O", "1a", 0.4531, -0.003, 0.0111], ["O", "1a", 0.63, 0.6256, 0.1806], ["O", "1a", 0.6601, 0.1586, 0.8648], ["O", "1a", 0.6593, 0.6765, 0.8617], ["O", "1a", 0.7124, 0.6956, 0.5205], ["O", "1a", 0.7844, 0.2838, 0.683], ["O", "1a", 0.9218, 0.398, 0.3492], ["O", "1a", 0.9362, 0.9281, 0.3752]], "relaxed_in": "r²SCAN", "starting_structure": "a guess, made by putting other elements into another crystal's structure, and relaxing or resizing it with learned potentials"}, "values": {"net_doping_per_cm3": [1e+18, 1e+19, 1e+20, 1e+21], "seebeck_coefficient_microvolt_per_K": {"300 K": [-361, -335, -152, -27], "600 K": [-122, -187, -212, -54], "900 K": [-99, -117, -194, -76]}, "seebeck_coefficient_with_scattering_by_density_of_states_microvolt_per_K": {"300 K": [-336, -300, -124, -22], "600 K": [-99, -160, -187, -44], "900 K": [-77, -94, -170, -61]}, "seebeck_coefficient_by_axis_microvolt_per_K": {"best conducting": {"300 K": [-368, -338, -153, -27], "600 K": [-128, -192, -211, -53], "900 K": [-103, -121, -194, -75]}, "second": {"300 K": [-354, -333, -152, -28], "600 K": [-115, -182, -213, -54], "900 K": [-95, -114, -194, -76]}, "third": {"300 K": [-255, -238, -69, -12], "600 K": [61, -9, -120, -27], "900 K": [131, 115, -25, -43]}}, "conductivity_over_relaxation_time_1e18_per_ohm_m_s": {"300 K": [0.1, 0.66, 6.5, 56], "600 K": [1.4, 1.6, 6.4, 54], "900 K": [4.5, 4.6, 7.6, 53]}, "conductivity_over_relaxation_time_by_axis_1e18_per_ohm_m_s": {"best conducting": {"300 K": [0.16, 1.0, 10, 85], "600 K": [2.2, 2.6, 10, 84], "900 K": [6.9, 7.1, 12, 81]}, "second": {"300 K": [0.15, 0.95, 9.1, 81], "600 K": [2.1, 2.4, 9.1, 80], "900 K": [6.5, 6.7, 11, 77]}, "third": {"300 K": [0.00061, 0.0034, 0.018, 0.039], "600 K": [0.0051, 0.0052, 0.013, 0.039], "900 K": [0.014, 0.013, 0.014, 0.038]}}, "undoped_seebeck_coefficient_microvolt_per_K": {"300 K": -171, "600 K": -113, "900 K": -97}, "undoped_seebeck_coefficient_with_scattering_by_density_of_states_microvolt_per_K": {"300 K": -163, "600 K": -90, "900 K": -76}, "undoped_seebeck_coefficient_by_axis_microvolt_per_K": {"best conducting": {"300 K": -181, "600 K": -120, "900 K": -101}, "second": {"300 K": -160, "600 K": -106, "900 K": -93}, "third": {"300 K": -73, "600 K": 69, "900 K": 133}}, "undoped_conductivity_over_relaxation_time_1e18_per_ohm_m_s": {"300 K": 0.074, "600 K": 1.4, "900 K": 4.5}, "undoped_conductivity_over_relaxation_time_by_axis_1e18_per_ohm_m_s": {"best conducting": {"300 K": 0.11, "600 K": 2.2, "900 K": 6.9}, "second": {"300 K": 0.11, "600 K": 2.1, "900 K": 6.5}, "third": {"300 K": 0.00046, "600 K": 0.0052, "900 K": 0.014}}, "undoped_carriers_of_each_sign_per_cm3": {"300 K": 7.4e+17, "600 K": 1.5e+19, "900 K": 4.8e+19}, "fermi_level_above_the_conduction_band_bottom_eV": {"300 K": [-0.09, -0.03, 0.04, 0.28], "600 K": [-0.1, -0.09, 0.01, 0.28], "900 K": [-0.11, -0.1, -0.03, 0.27]}, "conductivity_mass_in_electron_masses": {"300 K": [0.43, 0.43, 0.44, 0.51], "600 K": [0.45, 0.45, 0.45, 0.52], "900 K": [0.47, 0.47, 0.47, 0.54]}, "seebeck_mass_in_electron_masses": {"300 K": [1.4, 1.4, 1.3, 0.91], "600 K": [1.3, 1.3, 1.2, 0.91], "900 K": [1.1, 1.1, 1.1, 0.87]}, "highest_power_factor_over_relaxation_time_1e10_W_per_m_K2_s": {"300 K": 15, "600 K": 33, "900 K": 46}, "doping_at_that_power_factor_per_cm3": {"300 K": 1e+20, "600 K": 2e+20, "900 K": 4e+20}, "seebeck_coefficient_at_that_power_factor_microvolt_per_K": {"300 K": -144, "600 K": -154, "900 K": -148}, "gap_of_these_bands_eV": 0.21}, "ground_state": {"method": "r²SCAN", "program": "dft", "energy_above_hull_meV_per_atom": 0, "magnetic_order": "none"}, "notes_on_the_results": {"notes": ["The undoped crystal's own electrons and holes change the coefficient by 10 μV/K or more up to 10¹⁸ per cm³ at 300 K, up to 10¹⁹ at 600 K and up to 10²⁰ at 900 K, and the second set's often at heavier doping and lower temperature too. Those values hang on the gap, and on giving electrons and holes the same relaxation time. r²SCAN usually makes a gap too narrow. HSE06 gives these bands a gap of 0.59 eV.", "The bands have a gap of 0.21 eV, against a gap of 0.26 eV without spin–orbit coupling.", "The sums count the calculated bands' states within 1.2 eV of the band edges, with BoltzTraP2's limit on the Fermi function's argument (fd._FD_XMAX) set to 60. For the second set, our script finds the mean squared velocity at each energy in bins of 0.005 meV, on up to eight randomly shifted k-meshes.", "BoltzTraP2 interpolated the bands from 656 k-points that symmetry leaves distinct, and misses further points near the edges by about 1 meV. The crystal's lattice planes lie up to 13.4 Å apart, so each k-point near a band edge was put on a line of 12 across the zone, at right angles to those planes. As a check, the sums were repeated with lines of half as many, and with a Fourier series that is smoother from one line to the next, and on a coarser mesh of the interpolated bands, each time with other random shifts. That changes the given tables of Seebeck coefficients and conductivities by 5% or less, with a coefficient's size taken as at least 86 μV/K and at most 500.", "The values without an axis are for grains of all orientations side by side. In so low a symmetry the axes are the conductivity's principal ones, which are found anew at each doping and temperature. It can conduct under 5% as well along the third as it does at best, so the coefficient there is of little use, and a few carriers of the other sign can set it.", "The remaining notes are on the crystal's structure and ground state.", "In r²SCAN, a gap as narrow as this crystal's is often half the real one, or less."]}, "run_times": {"this_property": ["r²SCAN+SOC single point with band energies, 5 runs (28 atoms, 50 k-points): from 2.2 min (bands at 46 k-points) to 4.5 min (bands at 132 k-points) on 16 vCPUs (AMD EPYC), summing to 16 min.", "r²SCAN+SOC single point with band energies, 2 runs (28 atoms, 50 k-points, bands at 102 k-points): 5.3 to 5.9 min each on 16 vCPUs (Intel Xeon).", "BoltzTraP2, band interpolation and Boltzmann transport, 4 runs (28 atoms, 8 bands): from 9 s (479 irreducible k-points) to 15 s (656 irreducible k-points) on 4 vCPUs (AMD EPYC), summing to 44 s.", "Together these used 7.3 vCPU-hours."]}}